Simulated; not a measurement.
{"formula": "PdTh2Se4", "space_group": "Fdd2", "property": "Bader charges", "method": {"name": "r²SCAN+rVV10, with Bader's analysis of the density", "program": "our DFT code", "known_error": "In our tests on over 100 crystals, our DFT code's and VASP's mean charges of an element differed by 0.01 e in the median, and by about 0.3 e at most, in perchlorates, where our DFT code's match a calculation with all the electrons."}, "notes": ["Sites are numbered by element in the order of the structure's list, and are given only where an element's atoms differ by 0.05 e or more.", "A Bader charge is not an oxidation state: in a salt it's usually smaller, and in an alloy it also counts how the atoms share the space.", "Our own script averages the atoms' charges, and gives any maximum of the density on a bond between two like atoms of a non-metal or metalloid to those atoms.", "The values leave out spin–orbit coupling.", "The remaining notes are on the crystal's structure and ground state.", "The gap in r²SCAN+rVV10 is typically 20 to 30% too narrow, by our tests."], "structure": {"cell": {"a": 11.481, "b": 13.772, "c": 9.005}, "sites": [["Pd", "8a", 0, 0, 0], ["Th", "16b", 0.0477, 0.2176, 0.9049], ["Se", "16b", 0.0312, 0.1266, 0.6094], ["Se", "16b", 0.0793, 0.1388, 0.2065]], "relaxed_in": "r²SCAN+rVV10", "starting_structure": "a guess, made by putting other elements into another crystal's structure, and relaxing or resizing it with learned potentials"}, "values": {"mean_charges_e": {"Pd": -0.26, "Th": 2.2, "Se": -1.04}, "charges_of_unlike_sites_e": {"Se1": -1.15, "Se2": -0.92}, "mean_basin_volumes_Å3": {"Pd": 21.2, "Th": 21.1, "Se": 28.6}}, "ground_state": {"method": "r²SCAN+rVV10", "program": "our DFT code", "energy_above_hull_meV_per_atom": 0, "magnetic_order": "none"}, "run_times": {"this_property": ["Our DFT code, r²SCAN+rVV10 single point with Bader charges (14 atoms, 5×5×5 k-mesh): 1.9 min on 4 vCPUs (Intel Xeon)."]}}